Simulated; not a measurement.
{"film": "amorphous InGaZnO₄", "defect": "one added Cl", "series": "Added Cl atoms in amorphous InGaZnO₄, from site to site", "method": "Plane-wave PAW DFT in our DFT code, at the one k-point (¼, ¼, ¼) and at the film's own fixed lattice. r²SCAN found the structures, with the middle of a smooth cutoff at 330 eV in the searches and then at 540 eV. HSE06, DD-PBE0 and HISS are single points at those structures, at 510 eV. DD-PBE0 has 1/ε∞ = 0.276 of exact exchange, by the film's calculated ε∞, and HISS is a double range-separated hybrid. An even number of electrons was relaxed without spin, and then tested for a lower magnetic state in r²SCAN, but not in the hybrids. \"HSE06, relaxed\" is no single point, but has each structure converged again in HSE06. At each charge DFT relaxed starting structures about the site. Where a first round of those gave a form of the wanted sort, with an even number of electrons, a learned potential proposed more. The lowest form of that sort was taken, which needn't be the lowest in the cell. Where hops were searched, it then settled, step by step, into any lower minimum that it reaches with its charge kept, either over less than 0.2 eV or, if that minimum is no hop away, by a way no higher than its lowest hop. The film wasn't annealed about it. Only the ion Cl⁻ was searched, between the film's atoms or in the place of an O that it pushes out. The first starts lay within about 3.5 Å of the chosen O, and were followed wherever they relaxed to. A hop moves the defect by over 1.5 Å, or changes which anions are bonded to each other. It keeps its charge all the way, and in r²SCAN has a barrier back of at least 0.15 eV. Ways on which the charge leaves for a band weren't aimed at, and don't count. A move of under 2.5 Å counts only if the ion both loses a metal and gains one. Changing places with an O was hardly searched. A hop may only cross the void that it's in, and leaving that can take several times as much, so the lowest doesn't show how mobile it is. A hop's barrier is r²SCAN's highest saddle over the start, with no zero-point energy or correction for images. Where it has several, those within 0.1 eV of that one were tested too, and some lower ones, as where its prefactor is large. Its rate adds the waiting time over any of them that lengthens the wait by a quarter or more in some method. An untested one may still be the slowest. A rate is along that one way, and counts no time in any minimum but the start. A hop's end may fall further. A single hop may be undone, so these aren't the activation energies of diffusion. Climbing-image nudged elastic bands (NEBs) ran towards the likeliest neighbouring minima. A saddle was sought at each hump, and any that converged was relaxed down both sides, until saddles, or NEBs with no hump, joined the two ends, or a few rounds had run. The lowest hops found are given, with each sort of end in turn. Rates are from harmonic transition-state theory with quantum modes and no thermal expansion, times Skodje and Truhlar's tunnelling factor for a parabolic barrier. A prefactor is one saddle's rate divided by exp(−barrier/kT), so it includes the zero-point energy, which the barrier leaves out. Every method's rate has r²SCAN's prefactor, in which any other mode within 15 cm⁻¹ of zero counts as 15. The modes are the whole cell's, at the lower cutoff. Structures and charges are r²SCAN's. A way that was still unjoined after a few rounds of NEBs was dropped, unless those put it under every joined hop, in which case more were run. In, Ga and Zn count as bonded to O, F or N within 2.65, 2.35 and 2.5 Å, and to Cl within 0.35 more. Two anions are bonded within 2.1 Å, or 2.3 with Cl. A metal's count of O leaves out an added O₂. Its bond to O is broken or made if it passes that length by 0.15 Å on both sides.", "film's_making": "The film is modelled by 8 cubic, periodic and stoichiometric cells of 168 atoms, with no surface and no hydrogen of their own. A learned potential cooled each from a melt, at 10 K/ps from 1,900 to 700 K, at no pressure. r²SCAN relaxed the cells to zero pressure, though a cube keeps a shear stress of about 1 GPa, and aged them: it put a vacancy (neutral, and +2) or a proton at each O, or a hydride beside each metal atom, relaxed, undid that and relaxed again, and kept any form that was over 0.04 eV lower with no O–O or metal–metal bond. A wider search can still find lower ones. A sputtered or ALD film isn't made so, and its structure may differ.", "known_errors": "At 14 sites of seven such defects in two compositions, r²SCAN's search was repeated with about twice the starts and paths. Two, of F and Cl in an O's place, found lower starts and hadn't ended. Of the others' 14 lowest barriers, eight stayed within 0.05 eV, and six fell, by 3 to 23%, so a lower hop is often missed. Converged again in cells four times as large, in r²SCAN at the lower cutoff, 13 barriers moved by 0.06 eV (root mean square; 4% of their mean), and one of them by about 20%. Another, which moves 26 atoms, didn't converge there. At the same structures, 94 r²SCAN barriers, none of them O₂'s, differed in VASP by 0.05 eV (root mean square; 4% of their mean), and the oxide ion's by 9%. Against the RPA at the same structures, 131 barriers of F, Cl, N₂ and the oxide ion differed by 8% in r²SCAN, 4% in HSE06, 5% in DD-PBE0 and 14% in HISS (root mean squares, over their mean of 1.3 eV). These defects' prefactors weren't tested, and nor was the harmonic approximation.", "lab_check": "We know of no measured barrier or rate that is surely this defect's, so these values are unchecked.", "cell": {"atoms": "In24 Ga24 Zn24 O96", "side_Å": 12.85, "film's_density_g/cm³": 5.84}, "site": "cell 7, site 140, an O that was chosen at random, apart from its cell's others", "charges": [{"charge": "−1", "start": {"it_is": "a chloride ion", "its_anions": [{"atom": "Cl", "its_metals_(and_how_many_O_each_has)": "Ga at 2.47 Å (5 O), In at 2.67 Å (5 O), Zn at 2.76 Å (4 O), In at 2.97 Å (5 O)", "Bader_charge_e": -0.7}]}, "search": "42 relaxations at neighbouring places, 35 NEBs and 22 saddles, some of which may be the same", "hops": [{"hop": "Cl moves to another place", "its_move_Å": 3.49, "its_metals": {"kept": "Zn", "lost": "In2Ga", "gained": "Zn2"}, "saddles_on_the_way": 3, "film's_change": {"furthest_move": "Cl by 3.49 Å", "move_over_0.5_Å": "1 Cl, 9 O and 5 Zn", "bonds_broken": "2 In–O and 5 Zn–O", "bonds_made": "1 In–O and 4 Zn–O"}, "saddle": {"its_unstable_mode_moves_most": "Cl", "its_anions": [{"atom": "Cl", "its_metals_(and_how_many_O_each_has)": "Zn at 2.37 Å (4 O), Zn at 2.61 Å (4 O), Zn at 2.74 Å (4 O)", "Bader_charge_e": -0.69}], "atoms_within_3.5_Å_of_the_moving_Cl_xyz": "Cl 0.00 0.00 0.00; Zn 0.63 -0.24 2.28; Zn 2.16 -0.75 -1.27; Zn 0.66 2.35 -1.23; O 1.31 0.72 -2.30; O -1.19 0.86 2.43; In -0.62 0.25 -2.94; O -0.66 -1.77 2.52; O -0.32 -3.20 -0.11; O 2.59 -0.91 1.93; O -3.00 1.45 -0.60; In -2.36 2.05 1.31; O -1.00 2.33 -2.34; Ga -1.64 -2.80 1.22", "imaginary_wavenumber_cm⁻¹": 51}, "end": {"it_is": "a chloride ion", "its_anions": [{"atom": "Cl", "its_metals_(and_how_many_O_each_has)": "Zn at 2.30 Å (3 O), Zn at 2.49 Å (5 O), Zn at 2.51 Å (4 O)", "Bader_charge_e": -0.68}]}, "end_over_the_start_eV": {"r²SCAN": 0.43, "HSE06": 0.24, "DD-PBE0": 0.18, "HISS": -0.09, "HSE06, relaxed": 0.25}, "barrier_eV": {"r²SCAN": 0.73, "HSE06": 0.68, "DD-PBE0": 0.67, "HISS": 0.63, "HSE06, relaxed": 0.69}, "barrier's_range_across_methods": {"eV": 0.1, "percent_of_their_mean": 14}, "zero-point_change_eV": 0.03, "rates": {"100 °C": {"prefactor_THz": 2.9, "log10_of_the_rate_per_second": {"r²SCAN": 2.6, "HSE06": 3.3, "DD-PBE0": 3.4, "HISS": 3.9, "HSE06, relaxed": 3.2}, "range_in_decades": 1.3}, "250 °C": {"prefactor_THz": 3.7, "log10_of_the_rate_per_second": {"r²SCAN": 5.5, "HSE06": 6.0, "DD-PBE0": 6.1, "HISS": 6.5, "HSE06, relaxed": 5.9}, "range_in_decades": 0.9}, "400 °C": {"prefactor_THz": 4.1, "log10_of_the_rate_per_second": {"r²SCAN": 7.1, "HSE06": 7.5, "DD-PBE0": 7.6, "HISS": 7.9, "HSE06, relaxed": 7.5}, "range_in_decades": 0.7}}, "notes": ["Much of the cell rearranges on the way, so its barrier and prefactor may depend strongly on the cell's size."]}, {"hop": "Cl moves to another place", "its_move_Å": 4.65, "its_metals": {"kept": "In", "lost": "InGaZn", "gained": "none"}, "saddles_on_the_way": 5, "film's_change": {"furthest_move": "Cl by 4.65 Å", "move_over_0.5_Å": "1 Cl, 5 O and 2 Zn", "bonds_broken": "1 In–O and 2 Zn–O", "bonds_made": "1 In–O and 2 Zn–O"}, "saddle": {"its_unstable_mode_moves_most": "Cl", "its_anions": [{"atom": "Cl", "its_metals_(and_how_many_O_each_has)": "In at 2.40 Å (4 O), Zn at 2.48 Å (3 O), Zn at 2.73 Å (4 O)", "Bader_charge_e": -0.65}], "atoms_within_3.5_Å_of_the_moving_Cl_xyz": "Cl 0.00 0.00 0.00; In -2.36 -0.22 -0.38; Zn 1.19 -1.38 1.68; Zn -0.74 1.93 1.78; O 1.38 -2.42 -0.07; O 2.69 0.33 -0.71; Ga 2.36 1.41 0.83; O -2.28 1.79 0.43; O 0.96 2.64 0.90; Ga -0.20 -2.96 -0.87; O -1.91 -2.42 -0.32; O -1.95 0.26 -2.44; O -0.11 0.67 3.07; Ga 2.74 -1.52 -0.96; O 2.60 -0.06 2.01", "imaginary_wavenumber_cm⁻¹": 60}, "end": {"it_is": "a chloride ion", "its_anions": [{"atom": "Cl", "its_metals_(and_how_many_O_each_has)": "In at 2.42 Å (4 O)", "Bader_charge_e": -0.67}]}, "end_over_the_start_eV": {"r²SCAN": 0.62, "HSE06": 0.58, "DD-PBE0": 0.58, "HISS": 0.59, "HSE06, relaxed": 0.59}, "barrier_eV": {"r²SCAN": 1.31, "HSE06": 1.28, "DD-PBE0": 1.26, "HISS": 1.26, "HSE06, relaxed": 1.27}, "barrier's_range_across_methods": {"eV": 0.05, "percent_of_their_mean": 4}, "zero-point_change_eV": 0.03, "rates": {"100 °C": {"prefactor_THz": 1.1, "log10_of_the_rate_per_second": {"r²SCAN": -5.6, "HSE06": -5.2, "DD-PBE0": -5.0, "HISS": -5.0, "HSE06, relaxed": -5.2}, "range_in_decades": 0.6}, "250 °C": {"prefactor_THz": 1.3, "log10_of_the_rate_per_second": {"r²SCAN": -0.5, "HSE06": -0.2, "DD-PBE0": 0.0, "HISS": -0.1, "HSE06, relaxed": -0.2}, "range_in_decades": 0.4}, "400 °C": {"prefactor_THz": 1.4, "log10_of_the_rate_per_second": {"r²SCAN": 2.4, "HSE06": 2.6, "DD-PBE0": 2.7, "HISS": 2.7, "HSE06, relaxed": 2.6}, "range_in_decades": 0.3}}}], "barriers_of_the_other_hops_that_were_found,_in_r²SCAN_at_the_lower_cutoff_eV": [1.76], "notes": ["While its hops were searched, it settled 0.08 eV under the first search's lowest form, in r²SCAN, and they start from there."]}], "note_on_the_runs": "A run of rough relaxations has up to four, with the time of all and the steps of the longest.", "run_times": ["rough r²SCAN relaxations of a search, in our DFT code, 12 runs (169 atoms): 150 to 1,470 s each on 4 vCPUs (AMD EPYC, Intel Xeon).", "rough r²SCAN bands, with their saddles and descents, in our DFT code, 35 runs (169 atoms): 314 to 4,591 s each on 4 vCPUs (AMD EPYC, Intel Xeon).", "r²SCAN saddle search and single point, in our DFT code, 2 runs (169 atoms): 227 to 297 s each on 8 vCPUs (AMD EPYC, AMD EPYC 9755).", "single points in HSE06, DD-PBE0, HISS, with the search for lower states, in our DFT code, 4 runs (169 atoms): 44 to 83 s each on one H100.", "HSE06 saddle search and single point, in our DFT code, 2 runs (169 atoms): 30 to 32 s each on one H100.", "r²SCAN relaxation and single point, in our DFT code, 2 runs (169 atoms): 187 to 189 s each on 8 vCPUs (AMD EPYC).", "HSE06 relaxation and single point, in our DFT code, 2 runs (169 atoms): 23 to 33 s each on one H100.", "the whole cell's rough r²SCAN force constants, by finite differences, in our DFT code, 3 runs (169 atoms): 178 to 231 s each on one H100."]}